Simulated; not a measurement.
{"formula": "Na3CrN3", "space_group": "Cmc2_1", "property": "effective masses", "method": {"name": "r²SCAN without spin–orbit coupling or phonons, as the bare bands' conductivity masses, averaged over each edge's carriers at 300 K", "program": "The DFT code and BoltzTraP2 26.3.1", "known_error": "We have no test on the edges of a gap that may lie between d levels, whose masses depend strongly on the functional."}, "notes": ["A carrier's mass is the harmonic mean over directions.", "The distance to the next band is the least at one k-point, among the states within 0.1 eV of the edge.", "Coordinates of k are in the reciprocal axes of the conventional cell."], "caution": "Some of these results are doubtful; see the notes after them.", "structure": {"cell": {"a": 10.545, "b": 6.221, "c": 5.848}, "sites": [["Na", "4a", 0, 0.1404, 0], ["Na", "8b", 0.2288, 0.4842, 0.206], ["Cr", "4a", 0, 0.3371, 0.4701], ["N", "4a", 0, 0.4637, 0.7561], ["N", "8b", 0.1318, 0.1881, 0.4428]], "relaxed_in": "r²SCAN", "starting_structure": "a guess, made by putting other elements into another crystal's structure, and relaxing or resizing it with learned potentials"}, "values": {"electron_mass_mₑ": 0.73, "electron_masses_by_direction_mₑ": {"along c": 0.27, "along b": 3.3, "along a": 13}, "electron_density_of_states_mass_mₑ": 2.1, "effective_density_of_conduction_states_at_300_K_per_cm3": 7.5e+19, "conduction_bottom_at": "Γ", "distance_to_the_next_conduction_band_eV": 1.15, "hole_mass_mₑ": 3.0, "hole_masses_by_direction_mₑ": {"along c": 2.0, "along b": 2.0, "along a": 37}, "hole_density_of_states_mass_mₑ": 6.2, "effective_density_of_valence_states_at_300_K_per_cm3": 3.9e+20, "valence_top_at": "near k = (0, 0.49, 0)", "distance_to_the_next_valence_band_eV": 0.0}, "ground_state": {"method": "r²SCAN", "program": "dft", "energy_above_hull_meV_per_atom": 0, "magnetic_order": "none"}, "notes_on_the_results": {"notes": ["The gap of these bands, 0.72 eV, is well under HSE06's with spin–orbit coupling, 1.37, but HSE06 can overstate the gaps of such compounds, so either may be the nearer.", "The remaining notes are on the crystal's structure and ground state.", "At its size, the gap in r²SCAN is typically 20 to 40% too narrow, by our tests, and can be under half the real one."]}, "run_times": {"this_property": ["r²SCAN single point with band energies (14 atoms, 120 k-points, bands at 58 k-points): 13 s on 4 vCPUs (AMD EPYC).", "r²SCAN single point with band energies, 5 runs (14 atoms, 120 k-points): from 15 s (bands at 288 k-points) to 27 s (bands at 320 k-points) on 16 vCPUs, summing to 96 s.", "BoltzTraP2, band interpolation and Boltzmann transport (14 atoms, 4 bands, 690 irreducible k-points): 23 s on 4 vCPUs (AMD EPYC).", "Together these used 28 vCPU-minutes."]}}